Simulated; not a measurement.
{"title": "Ordered monolayers of R–SH (R = 12,12,12-trifluorododecyl) on bare GaN(10-10)", "method": "Plane-wave PAW DFT in VASP 6.6.1, at 0 K with no vibrations. rev-vdW-DF2 relaxed the structures, and r²SCAN+rVV10, optB88-vdW and BEEF-vdW are single points on those. The three vdW-DFs use VASP's recommended PAW datasets at 500 eV, and r²SCAN+rVV10 harder ones at 600 eV. The single points have real-space projectors, a dipole correction and on a metal a finer mesh of k-points than the relaxations. Smearing is Gaussian, of 0.15 eV on a metal and otherwise 0.03, and energies are extrapolated to none. At each density, rigid molecules with extended chains were packed from random starts, the learned potential PET-MAD-S with D3 relaxed and varied the best of those, and DFT relaxed the lowest few. The free molecule is the lowest of up to four conformers, with its chain extended. A second search on the potential began from the lowest arrangements of the heads and their protons that it had found with ethyl tails.", "known_errors": "This kind of calculation missed our marks against measured monolayers, each of which was compared at its measured density, or else at the one with the lowest energy per molecule. For 33 layers the change of work function was off by 0.5 to 0.6 eV (69 to 87%, by the functional), mostly too negative, which is about as poor as guessing one value. Only 8 of those were measured from a clean face, and there rev-vdW-DF2 was off by 0.4 eV (56%). The tilts of 22 were off by 23° (109%), mostly too large. The thicknesses of 13 were off by 18%, and the densities of 18 by 19%, both mostly too small. The energies are unchecked. A second, harder search of 55 random layers found a packing over 0.1 eV lower for 3 of them, by up to 0.3 eV (16%). It moved their changes of work function, which depend strongly on the packing, by about 0.14 eV (12%) on average, and by up to 1.6 eV. Finer k-points moved 16 layers' energies by at most 0.02 eV (0.3% on average). The layer is a perfect crystal with at most three molecules in its cell, on a flat face. So small a cell can space the heads unevenly, which overstates a layer's crowding. A real layer has disordered chains, domains and pinholes, and may rebuild the face, as thiolates do on Cu, Ag and Au by binding adatoms. The search started from the stated form of the head, with acidic protons free to move, so another form may be lower. No barrier to forming the layer, or to its falling apart, was calculated. The energies leave out the entropy that a gas loses on binding, and any solvent, so they don't by themselves say which density forms. ", "face": {"name": "bare GaN(10-10)", "made": "The slab was cut from the bulk crystal, with 4 bilayers and a bare, relaxed back. The lowest 2 are held. It keeps the lattice constants of r²SCAN+rVV10, and was relaxed again in each layer's own cell."}, "molecule": {"formula": "C₁₂H₂₃F₃S", "smiles": "SCCCCCCCCCCCC(F)(F)F", "R": "12,12,12-trifluorododecyl"}, "equation": "R–SH → RS* + H*", "notation": "* marks what is on the face, and a negative energy is downhill from the clean face and the gas. The H* is on one of the face's anions. A tilt is from the face's normal, and the thickness runs from the clean face's highest atom to each molecule's highest, both other than H, and is averaged over the cell's molecules. The change of work function is that of the vacuum level over the face, against that under the slab. It leaves out band bending.", "layers": [{"molecules_per_nm²": 4.06, "area_per_molecule_Å²": 24.7, "molecules_in_the_cell": 2, "k_points": "2×3", "energy_of_the_equation_per_molecule_eV": {"rev-vdW-DF2": -3.66, "r²SCAN+rVV10": -3.92, "optB88-vdW": -4.18, "BEEF-vdW": -3.19}, "energy_per_area_in_rev-vdW-DF2_eV_per_nm²": -14.8, "change_of_work_function_eV": {"rev-vdW-DF2": 0.73, "r²SCAN+rVV10": 0.81, "optB88-vdW": 0.75, "BEEF-vdW": 0.87}, "tilt_of_each_tail_degrees": [46, 45], "thickness_Å": 13.8, "gauche_bonds_within_the_cell's_tails": 0, "each_molecule's_bonds_to_the_face_Å": ["S–Ga 2.26", "S–Ga 2.40, S–Ga 2.60"], "packings_relaxed_with_the_potential": 452, "DFT's_other_packings_above_it_eV_per_molecule": [0.05, 0.05]}, {"molecules_per_nm²": 3.04, "area_per_molecule_Å²": 32.9, "molecules_in_the_cell": 1, "k_points": "3×3", "energy_of_the_equation_per_molecule_eV": {"rev-vdW-DF2": -3.69, "r²SCAN+rVV10": -3.94, "optB88-vdW": -4.19, "BEEF-vdW": -3.28}, "energy_per_area_in_rev-vdW-DF2_eV_per_nm²": -11.2, "change_of_work_function_eV": {"rev-vdW-DF2": 0.64, "r²SCAN+rVV10": 0.72, "optB88-vdW": 0.65, "BEEF-vdW": 0.75}, "tilt_of_each_tail_degrees": [58], "thickness_Å": 11.0, "gauche_bonds_within_the_cell's_tails": 0, "each_molecule's_bonds_to_the_face_Å": ["S–Ga 2.25"], "packings_relaxed_with_the_potential": 220, "DFT's_other_packings_above_it_eV_per_molecule": [0.03, 0.15]}, {"molecules_per_nm²": 2.43, "area_per_molecule_Å²": 41.1, "molecules_in_the_cell": 2, "k_points": "2×2", "energy_of_the_equation_per_molecule_eV": {"rev-vdW-DF2": -3.61, "r²SCAN+rVV10": -3.85, "optB88-vdW": -4.09, "BEEF-vdW": -3.29}, "energy_per_area_in_rev-vdW-DF2_eV_per_nm²": -8.8, "change_of_work_function_eV": {"rev-vdW-DF2": -0.6, "r²SCAN+rVV10": -0.55, "optB88-vdW": -0.58, "BEEF-vdW": -0.5}, "tilt_of_each_tail_degrees": [64, 64], "thickness_Å": 10.1, "gauche_bonds_within_the_cell's_tails": 0, "each_molecule's_bonds_to_the_face_Å": ["S–Ga 2.27", "S–Ga 2.38, S–Ga 2.62"], "packings_relaxed_with_the_potential": 453, "DFT's_other_packings_above_it_eV_per_molecule": [0.01, 0.07]}], "between_the_densities": {"molecules_per_nm²_with_the_lowest_energy_per_molecule": {"rev-vdW-DF2": 3.04, "r²SCAN+rVV10": 3.04, "optB88-vdW": 3.04, "BEEF-vdW": 2.43}, "one_density_is_within_0.05_eV_of_the_lowest_in_every_method": true, "energy_of_each_added_molecule_eV": {"from 2.43 to 3.04 per nm²": {"rev-vdW-DF2": -4.0, "r²SCAN+rVV10": -4.3, "optB88-vdW": -4.6, "BEEF-vdW": -3.2}, "from 3.04 to 4.06 per nm²": {"rev-vdW-DF2": -3.6, "r²SCAN+rVV10": -3.8, "optB88-vdW": -4.1, "BEEF-vdW": -3.0}}, "note": "An added molecule's energy is a small difference between two layers, which magnifies their errors several times."}, "structure_of_one_layer": {"molecules_per_nm²": 4.06, "cell_Å": [[8.376, 4.547, 0.0], [-2.469, 4.547, 0.0], [0.0, 0.0, 48.0]], "atoms_Å": ["Ga 4.11 2.42 1.25 held", "N 3.26 3.99 1.00 held", "Ga 4.36 5.29 1.80 held", "N 3.43 7.00 1.88 held", "Ga 5.57 3.05 3.78 held", "N 4.65 4.75 3.73 held", "Ga 5.75 6.06 4.62 held", "N 4.81 7.78 4.65 held", "Ga 4.51 8.35 6.50", "N 6.07 5.52 6.48", "Ga -1.24 2.27 7.45", "N -2.17 3.99 7.45", "Ga -2.47 4.57 9.28", "N -0.97 1.71 9.35", "Ga 0.16 3.02 10.29", "N -0.76 4.74 10.18", "Ga 6.90 3.93 1.25 held", "N 6.05 5.51 1.00 held", "Ga -1.23 2.26 1.80 held", "N -2.16 3.97 1.88 held", "Ga -0.01 0.02 3.78 held", "N -0.94 1.72 3.73 held", "Ga 0.16 3.03 4.62 held", "N -0.77 4.75 4.65 held", "Ga -1.07 5.31 6.52", "N 0.46 2.48 6.53", "Ga 1.56 3.80 7.47", "N 0.62 5.51 7.46", "Ga 0.39 6.10 9.35", "N 1.88 3.24 9.37", "Ga 3.00 4.66 10.15", "N 2.05 6.27 10.22", "Ga 1.32 0.90 1.25 held", "N 0.46 2.48 1.00 held", "Ga 1.56 3.78 1.80 held", "N 0.64 5.49 1.88 held", "Ga 2.78 1.54 3.78 held", "N 1.86 3.24 3.73 held", "Ga 2.95 4.55 4.62 held", "N 2.02 6.26 4.65 held", "Ga 1.71 6.82 6.51", "N 3.23 3.98 6.48", "Ga 4.35 5.31 7.35", "N 3.43 7.02 7.40", "Ga 3.06 7.54 9.26", "N 4.67 4.73 9.14", "Ga 5.66 6.02 10.19", "N 4.81 7.77 10.16", "S 0.26 2.37 12.45", "C 0.98 3.89 13.21", "C 0.08 4.48 14.28", "C 0.70 5.73 14.91", "C -0.18 6.37 15.99", "C 0.47 7.60 16.62", "C -0.38 8.25 17.71", "C 0.27 9.47 18.35", "C -0.57 10.12 19.45", "C 0.12 11.32 20.09", "C -0.68 11.96 21.23", "C 0.14 13.07 21.89", "C -0.51 13.69 23.10", "F 0.24 14.75 23.57", "F -1.76 14.20 22.83", "F -0.65 12.82 24.13", "H 1.17 4.64 12.43", "H 1.96 3.61 13.63", "H -0.12 3.73 15.07", "H -0.90 4.74 13.84", "H 1.68 5.48 15.35", "H 0.90 6.47 14.11", "H -1.16 6.64 15.55", "H -0.39 5.63 16.78", "H 0.69 8.35 15.83", "H 1.45 7.33 17.05", "H -1.37 8.53 17.30", "H -0.60 7.50 18.50", "H 1.26 9.19 18.76", "H 0.49 10.22 17.56", "H -1.55 10.43 19.03", "H -0.80 9.37 20.23", "H 0.35 12.08 19.32", "H 1.11 10.99 20.49", "H -1.63 12.37 20.84", "H -0.94 11.20 21.98", "H 1.11 12.68 22.23", "H 0.34 13.89 21.18", "S 4.72 4.89 12.09", "C 3.94 6.11 13.21", "C 4.86 7.12 13.89", "C 4.09 7.82 15.01", "C 4.83 8.97 15.68", "C 4.00 9.60 16.80", "C 4.66 10.80 17.48", "C 3.82 11.40 18.60", "C 4.46 12.62 19.27", "C 3.62 13.16 20.42", "C 4.24 14.40 21.08", "C 3.41 14.87 22.28", "C 4.03 16.04 23.00", "F 3.20 16.54 23.97", "F 5.21 15.71 23.60", "F 4.30 17.08 22.14", "H 3.46 5.48 13.98", "H 3.14 6.61 12.65", "H 5.23 7.86 13.16", "H 5.76 6.62 14.29", "H 3.13 8.20 14.60", "H 3.81 7.07 15.78", "H 5.79 8.62 16.09", "H 5.08 9.74 14.92", "H 3.77 8.83 17.56", "H 3.02 9.92 16.39", "H 5.65 10.50 17.87", "H 4.87 11.58 16.72", "H 2.82 11.67 18.21", "H 3.63 10.62 19.37", "H 5.47 12.36 19.63", "H 4.60 13.41 18.51", "H 3.49 12.37 21.19", "H 2.61 13.40 20.06", "H 5.26 14.17 21.41", "H 4.31 15.21 20.34", "H 2.40 15.18 21.97", "H 3.29 14.07 23.02", "H 4.61 8.05 11.13", "H -0.94 5.07 11.14"]}, "run_times": ["rev-vdW-DF2 relaxation of a molecule in VASP, with the learned potential PET-MAD-S choosing the steps, 2 runs (39 atoms): 361 to 436 s each on 32 vCPUs (AMD EPYC).", "single points of a molecule in VASP, in rev-vdW-DF2, optB88-vdW, BEEF-vdW (39 atoms): 687 s on 32 vCPUs (AMD EPYC).", "single points of a molecule in VASP, in r²SCAN+rVV10 (39 atoms): 349 s on 32 vCPUs (AMD EPYC).", "search over packings with the learned potential PET-MAD-S and D3, 12 runs (66 to 158 atoms): 314 to 1,145 s each on 32 vCPUs (AMD EPYC, Intel Xeon).", "rev-vdW-DF2 relaxation in VASP, with the learned potential PET-MAD-S choosing the steps, 12 runs (71 to 158 atoms): 337 to 2,948 s each on 32 vCPUs (AMD EPYC, Intel Xeon).", "rev-vdW-DF2 relaxation in VASP, with the learned potential PET-MAD-S choosing the steps, 5 runs (32 to 48 atoms): 424 to 825 s each on 16 vCPUs (AMD EPYC, Intel Xeon).", "single points in VASP, in rev-vdW-DF2, optB88-vdW, BEEF-vdW, 4 runs (71 to 158 atoms): 790 to 3,116 s each on 32 vCPUs (AMD EPYC, Intel Xeon).", "single points in VASP, in r²SCAN+rVV10, 6 runs (32 to 158 atoms): 1,507 to 8,517 s each on 32 vCPUs (AMD EPYC, Intel Xeon).", "single points in VASP, in rev-vdW-DF2, with spin, 3 runs (71 to 158 atoms): 419 to 2,284 s each on 32 vCPUs (AMD EPYC).", "single points in VASP, in rev-vdW-DF2, optB88-vdW, BEEF-vdW, 2 runs (32 to 48 atoms): 788 to 1,422 s each on 16 vCPUs (Intel Xeon).", "search over packings with the learned potential PET-MAD-S and D3, 6 runs (41 to 71 atoms): 248 to 287 s each on 16 vCPUs (AMD EPYC, Intel Xeon)."]}